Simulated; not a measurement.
{"series": "Ordered monolayers: R = 1H,1H,2H,2H-perfluorohexyl; bare Ta(110); 2.61 molecules per nm²", "what_changes": "the head", "about": "These values are gathered from the members' own records, and the series may have further members that aren't given here. A pair of members is compared in the methods that have both. The methods disagree on it if two put it in opposite orders, each by more than any stated margin, and it's otherwise too close to tell if one is within that margin. Signs are counted likewise. A percentage is null where the mean size is within the margin. Agreement between methods doesn't show that they're right.", "quantities": [{"quantity": "the energy of the equation, per molecule, in eV", "methods_and_checks": ["Plane-wave PAW DFT in VASP 6.6.1, at 0 K with no vibrations. rev-vdW-DF2 relaxed the structures, and r²SCAN+rVV10, optB88-vdW and BEEF-vdW are single points on those. These calculations missed our marks against measured monolayers, as their changes of work function are off by 69 to 87%, mostly too negative, and their energies are unchecked. A second, harder search of 55 random layers found a packing over 0.1 eV lower for 3 of them, by up to 0.3 eV (16%). It moved their changes of work function, which depend strongly on the packing, by about 0.14 eV (12%) on average, and by up to 1.6 eV."], "members": [{"member": "R–COOH → RCOO* + ½ H₂", "note": "A carboxylate has bent over, and binds through its carbon too, with two single C–O bonds. Its dipole is unlike the upright form's.", "rev-vdW-DF2": -3.85, "r²SCAN+rVV10": -4.35, "optB88-vdW": -4.1, "BEEF-vdW": -3.33}, {"member": "R–PO(OH)₂ → RPO₃H* + ½ H₂", "rev-vdW-DF2": -3.45, "r²SCAN+rVV10": -3.84, "optB88-vdW": -3.78, "BEEF-vdW": -3.12}, {"member": "R–SH → RS* + ½ H₂", "rev-vdW-DF2": -3.32, "r²SCAN+rVV10": -3.74, "optB88-vdW": -3.47, "BEEF-vdW": -3.06}], "agreement": {"margin": 0.1, "all methods": {"on_each_member's_sign": {"agree": 3, "disagree": 0}, "on_each_pair's_order": {"agree": 2, "disagree": 0, "too_close_to_tell": 1}}, "r²SCAN+rVV10 against rev-vdW-DF2": {"on_each_member's_sign": {"agree": 3, "disagree": 0}, "on_each_pair's_order": {"agree": 2, "disagree": 0, "too_close_to_tell": 1}, "mean_difference": -0.437, "mean_absolute_difference_as_percent_of_the_mean_size": 12.3, "mean_absolute_difference_in_changes_between_members_as_percent_of_their_mean_size": 20.8}, "optB88-vdW against rev-vdW-DF2": {"on_each_member's_sign": {"agree": 3, "disagree": 0}, "on_each_pair's_order": {"agree": 3, "disagree": 0}, "mean_difference": -0.243, "mean_absolute_difference_as_percent_of_the_mean_size": 6.9, "mean_absolute_difference_in_changes_between_members_as_percent_of_their_mean_size": 34.0}, "BEEF-vdW against rev-vdW-DF2": {"on_each_member's_sign": {"agree": 3, "disagree": 0}, "on_each_pair's_order": {"agree": 2, "disagree": 0, "too_close_to_tell": 1}, "mean_difference": 0.37, "mean_absolute_difference_as_percent_of_the_mean_size": 10.5, "mean_absolute_difference_in_changes_between_members_as_percent_of_their_mean_size": 49.1}}}, {"quantity": "the change of work function, in eV", "methods_and_checks": ["Plane-wave PAW DFT in VASP 6.6.1, at 0 K with no vibrations. rev-vdW-DF2 relaxed the structures, and r²SCAN+rVV10, optB88-vdW and BEEF-vdW are single points on those. These calculations missed our marks against measured monolayers, as their changes of work function are off by 69 to 87%, mostly too negative, and their energies are unchecked. A second, harder search of 55 random layers found a packing over 0.1 eV lower for 3 of them, by up to 0.3 eV (16%). It moved their changes of work function, which depend strongly on the packing, by about 0.14 eV (12%) on average, and by up to 1.6 eV."], "members": [{"member": "R–COOH → RCOO* + ½ H₂", "note": "A carboxylate has bent over, and binds through its carbon too, with two single C–O bonds. Its dipole is unlike the upright form's.", "rev-vdW-DF2": -0.5, "r²SCAN+rVV10": -0.65, "optB88-vdW": -0.45, "BEEF-vdW": -0.42}, {"member": "R–PO(OH)₂ → RPO₃H* + ½ H₂", "rev-vdW-DF2": -0.92, "r²SCAN+rVV10": -1.06, "optB88-vdW": -0.9, "BEEF-vdW": -0.86}, {"member": "R–SH → RS* + ½ H₂", "rev-vdW-DF2": -0.96, "r²SCAN+rVV10": -1.08, "optB88-vdW": -0.93, "BEEF-vdW": -0.88}], "agreement": {"margin": 0.3, "all methods": {"on_each_member's_sign": {"agree": 3, "disagree": 0}, "on_each_pair's_order": {"agree": 2, "disagree": 0, "too_close_to_tell": 1}}, "r²SCAN+rVV10 against rev-vdW-DF2": {"on_each_member's_sign": {"agree": 3, "disagree": 0}, "on_each_pair's_order": {"agree": 2, "disagree": 0, "too_close_to_tell": 1}, "mean_difference": -0.137, "mean_absolute_difference_as_percent_of_the_mean_size": 17.2, "mean_absolute_difference_in_changes_between_members_as_percent_of_their_mean_size": 6.5}, "optB88-vdW against rev-vdW-DF2": {"on_each_member's_sign": {"agree": 3, "disagree": 0}, "on_each_pair's_order": {"agree": 2, "disagree": 0, "too_close_to_tell": 1}, "mean_difference": 0.0333, "mean_absolute_difference_as_percent_of_the_mean_size": 4.2, "mean_absolute_difference_in_changes_between_members_as_percent_of_their_mean_size": 6.5}, "BEEF-vdW against rev-vdW-DF2": {"on_each_member's_sign": {"agree": 3, "disagree": 0}, "on_each_pair's_order": {"agree": 2, "disagree": 0, "too_close_to_tell": 1}, "mean_difference": 0.0733, "mean_absolute_difference_as_percent_of_the_mean_size": 9.2, "mean_absolute_difference_in_changes_between_members_as_percent_of_their_mean_size": 4.3}}}]}